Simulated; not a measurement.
{"material": "Pca2₁ PtGeSe(010) on P-4m2 InGaAs₂(001) [zincblende (100)]", "family": "junctions of semiconductors and insulators", "design": {"substrate": "InGaAs2", "film": "PtGeSe", "fit": 1}, "method": "One abrupt interface between two stoichiometric slabs in vacuum, at 0 K, with the film strained to the substrate. Indices are on the axes of each space group's standard setting. Each crystal was relaxed beforehand in r²SCAN+rVV10 in VASP. The learned potential PET-MAD ranked its faces and endings, and with D3 chose the arrangement, and but for magnetic metals and some other magnets set the film's thinning and inner displacements and each slab's far face, which DFT holds as they are. r²SCAN+rVV10 in our DFT code (PAW, 480 eV, dipole correction) relaxed up to 6 Å on each side of the interface, and the same atoms of each slab alone, for up to three pairs of endings. The values are those of the pair with the highest work of separation less the cost of its two cuts, which is the potential's less what the bare slabs gain in DFT. Band edges are those of the unstrained bulk crystals in HSE06, plus any spin–orbit shift from r²SCAN in VASP, lined up by the atoms' potentials in each slab's middle, and followed to the interface along any field there.", "check_against_measurements": {"summary": "The valence offsets were compared with published measurements on 103 pairs, whatever face was measured, and the conduction offsets on 40, many of them derived from measured gaps. They were 0.91 and 0.93 eV off (root mean square). Half of the valence offsets were within 0.38 eV, but 19 missed by over 1 eV, and the worst by 3.9 eV. Sorted afterwards, those with a face that is said to be made neutral by a partly filled plane, or with a warning of a field, did no better than predicting no change, and those with a gap of over 6 eV were about 1.2 eV off. The work and the dipole are unchecked. About a fifth of the library was added after this comparison: most of its magnets, ordered alloys and semimetals, every crystal of over 24 atoms, and those with Pr, Nd or a noble gas.", "properties": {"valence offset": {"bar": "missed, with a mean error in a change of 0.92 eV, against a bar of 0.35 and 1.76 for predicting no change", "least_change_taken_as_resolved": "0.95 eV"}, "conduction offset": {"bar": "missed, with a mean error in a change of 0.70 eV, against a bar of 0.35 and 1.42 for predicting no change", "least_change_taken_as_resolved": "0.95 eV"}}}, "warnings": ["Under this face, InGaAs₂'s ordered cell has planes with unlike shares of In and Ga, where a random alloy's are alike. So its bare levels and the values belong to this ordering and ending, and needn't be the alloy's.", "InGaAs₂ is a small ordered cell, which stands for a crystal whose mixed atoms are usually disordered. Its gap and band edges may differ from a random one's by a few tenths of an eV.", "Nothing tests how far the two crystals would react in time, or whether this interface could be grown. Other faces, endings or oxygen contents can give very different values."], "caution": "Some of these results are doubtful; see the notes after them.", "substrate": {"formula": "InGaAs2", "space_group": "P-4m2", "lattice_lengths_A": [4.129, 4.129, 5.929], "face": "(001)", "cells_in_the_ending": 2, "outer_planes_before_relaxing": "Ga, As₂ at 1.4 Å, In₂ at 3.0 Å", "on_the_relaxed_bare_face": "each element's outermost atom lies at a depth of 0.0 Å for Ga, 0.0 Å for As and 1.7 Å for In", "hse06_gap_eV": 0.56, "r2scan_rvv10_gap_without_spin_orbit_coupling_eV": 0.33, "spin_orbit_coupling_included": true, "bare_ionisation_energy_eV": 4.89, "bare_electron_affinity_eV": 4.33}, "film": {"formula": "PtGeSe", "space_group": "Pca2_1", "lattice_lengths_A": [6.037, 6.093, 6.01], "face": "(010)", "cells_in_the_ending": 1, "outer_planes_before_relaxing": "Se₂, Pt₂ at 0.8 Å, Ge₂ at 1.5 Å, Ge₂ at 3.0 Å", "on_the_relaxed_bare_face": "each element's outermost atom lies at a depth of 0.0 Å for Se, 1.0 Å for Pt and 1.6 Å for Ge", "note": "The lattice lengths are the unstrained crystal's, and the bare levels the strained film's.", "hse06_gap_eV": 0.9, "r2scan_rvv10_gap_without_spin_orbit_coupling_eV": 0.67, "spin_orbit_coupling_included": true, "bare_ionisation_energy_eV": 5.88, "bare_electron_affinity_eV": 4.98}, "fit": "1 cell of PtGeSe(010) on 2 of InGaAs₂(001), with [100] along [110], in 34.1 Å² and 80 atoms; the film is strained by −2.9% and −3.3% in the plane and +2.2% along its normal", "values": {"valence_offset_eV": -0.45, "conduction_offset_eV": -0.11, "work_of_separation_J_per_m2": 0.76, "shortest_distance_across_A": 2.54, "interface_dipole_eV": 0.55, "alignment": "between types I and II, as the two conduction edges are nearly level"}, "standard_errors": {"work_of_separation_J_per_m2": 0.01, "valence_offset_eV": 0.07, "conduction_offset_eV": 0.07, "interface_dipole_eV": 0.11, "shortest_distance_across_A": 0.19}, "definitions": {"valence_offset_eV": "The film's valence edge less the substrate's.", "conduction_offset_eV": "The film's conduction edge less the substrate's.", "work_of_separation_J_per_m2": "The energy to part the interface into two relaxed slabs, with the film still strained.", "shortest_distance_across_A": "The shortest distance between an atom of the substrate and one of the film.", "interface_dipole_eV": "How far joining raises the film's levels against the substrate's, from where a common vacuum level puts them.", "standard_errors": "Rough allowances for tied endings, a field in a slab, charge in r²SCAN's bands or a semimetal's gap on the k-mesh. They aren't statistical, and leave out the method's own error."}, "search": ["the learned potential PET-MAD, with D3's dispersion, relaxed 32 placings of 2 pairs of endings, and has a work of separation of 0.86 J/m² for this one", "InGaAs₂(001) is made neutral by a partly filled outer plane, and ends, before relaxing and in 2 cells of its face, in Ga, As₂ at 1.4 Å, In₂ at 3.0 Å", "PtGeSe ends, before relaxing and in one cell of its face, in Se₂, Pt₂ at 0.8 Å, Ge₂ at 1.5 Å, Ge₂ at 3.0 Å", "InGaAs₂'s indices are on its ordered cell's axes, and its (001) is the (100) face of its parent zincblende"], "other_endings": ["in the same DFT with InGaAs₂ ending in In, As₂ at 1.6 Å, Ga₂ at 3.0 Å, which ranks 0.02 J/m² behind: valence offset −0.59 eV, conduction offset −0.25 eV, dipole +0.76 eV and work of separation 0.78 J/m², with a bare ionisation energy of 4.52 eV for InGaAs₂ and Pt–In nearest across (its joined cell's furthest atom, of In, moved 0.88 Å)", "another pair of endings ties with the first, in this ranking or in the potential's alone, so its values could have come first"], "bonding": "shortest distance across 2.54 Å (Se–Ga, the film's atom first); contacts within 1.17 times their covalent radii and 0.7 Å of both atoms' shortest: Se–Ga 5.9 per nm² at 2.54–2.59 Å, Pt–As 5.9 per nm² at 2.86–2.97 Å", "structure": {"cell_A": [[4.129, 4.129, 0.0], [-4.129, 4.129, 0.0], [0.0, 0.0, 60.48]], "symbols": "Ga As As In In As As Ga Ga As As In In As As Ga Ga As As In In As As Ga Ga As As In In As As Ga Se Se Pt Pt Ge Ge Ge Ge Pt Pt Se Se Se Se Pt Pt Ge Ge Ge Ge Pt Pt Se Se Se Se Pt Pt Ge Ge Ge Ge Pt Pt Se Se Se Se Pt Pt Ge Ge Ge Ge Pt Pt Se Se", "substrate_atoms": 32, "positions_from_the_learned_potential_A": [[-2.06, 6.19, 7.0], [2.06, 4.36, 7.03], [-2.07, 3.89, 7.03], [-0.0, 8.25, 8.72], [-0.0, 4.12, 8.72], [0.0, 6.19, 10.34], [-0.0, 2.06, 10.34], [2.06, 2.06, 11.69], [-2.06, 2.06, 11.69], [2.06, 4.13, 13.05], [-2.06, 4.13, 13.05], [0.0, 0.0, 14.65], [0.0, 4.13, 14.65], [0.0, 6.19, 16.26], [0.0, 2.06, 16.26], [2.06, 2.06, 17.62], [-2.06, 2.06, 17.62], [2.06, 4.13, 18.98], [-2.06, 4.13, 18.98], [0.0, 0.0, 20.58], [0.0, 4.13, 20.58], [0.0, 6.19, 22.18], [0.0, 2.06, 22.18], [2.06, 2.06, 23.55], [-2.06, 2.06, 23.55], [2.1, 4.15, 24.91], [-2.11, 4.11, 24.9], [0.01, 8.23, 26.6], [-0.02, 4.08, 26.43], [-0.3, 6.07, 28.15], [0.35, 2.14, 28.15], [2.1, 6.07, 28.27], [-0.36, 5.69, 53.48], [0.51, 2.44, 53.48], [1.65, 4.53, 52.52], [-2.45, 4.56, 52.52], [-0.4, 7.54, 51.92], [-1.33, 2.48, 51.92], [0.71, 4.54, 50.32], [-2.46, 5.5, 50.32], [-0.4, 6.56, 49.62], [-0.35, 2.47, 49.62], [2.63, 4.52, 48.81], [-2.44, 3.58, 48.82], [-0.36, 5.65, 47.16], [0.56, 2.44, 47.17], [1.73, 4.52, 46.37], [-2.44, 4.47, 46.37], [-0.37, 7.54, 45.62], [-1.33, 2.44, 45.63], [0.74, 4.51, 44.13], [-2.44, 5.47, 44.13], [-0.38, 6.53, 43.39], [-0.33, 2.46, 43.39], [2.63, 4.51, 42.59], [-2.43, 3.58, 42.59], [-0.36, 5.65, 40.94], [0.56, 2.44, 40.94], [1.73, 4.52, 40.14], [-2.44, 4.47, 40.14], [-0.37, 7.54, 39.4], [-1.33, 2.44, 39.4], [0.74, 4.51, 37.9], [-2.44, 5.47, 37.9], [-0.38, 6.53, 37.16], [-0.33, 2.46, 37.16], [2.63, 4.51, 36.36], [-2.43, 3.58, 36.36], [-0.37, 5.65, 34.71], [0.56, 2.45, 34.72], [1.72, 4.52, 33.92], [-2.45, 4.48, 33.92], [-0.38, 7.54, 33.18], [-1.34, 2.45, 33.2], [0.67, 4.52, 31.69], [-2.43, 5.52, 31.69], [-0.37, 6.56, 30.92], [-0.36, 2.44, 30.98], [2.54, 4.48, 30.22], [-2.41, 3.65, 30.18]], "relaxed_positions_A": [[-2.06, 6.19, 7.0], [2.06, 4.36, 7.03], [-2.07, 3.89, 7.03], [-0.0, 8.25, 8.72], [-0.0, 4.12, 8.72], [0.0, 6.19, 10.34], [-0.0, 2.06, 10.34], [2.06, 2.06, 11.69], [-2.06, 2.06, 11.69], [2.06, 4.13, 13.05], [-2.06, 4.13, 13.05], [0.0, 0.0, 14.65], [0.0, 4.13, 14.65], [0.0, 6.19, 16.26], [0.0, 2.06, 16.26], [2.06, 2.06, 17.62], [-2.06, 2.06, 17.62], [2.06, 4.13, 18.98], [-2.06, 4.13, 18.98], [0.0, 0.0, 20.58], [0.0, 4.13, 20.58], [0.0, 6.19, 22.18], [0.0, 2.06, 22.18], [2.06, 2.06, 23.55], [-2.06, 2.06, 23.55], [2.11, 4.15, 24.91], [-2.12, 4.11, 24.89], [0.01, 8.21, 26.61], [-0.02, 4.08, 26.42], [-0.28, 6.05, 28.15], [0.34, 2.14, 28.13], [2.1, 6.06, 28.29], [-0.36, 5.7, 53.5], [0.51, 2.45, 53.49], [1.65, 4.54, 52.53], [-2.45, 4.57, 52.53], [-0.4, 7.55, 51.93], [-1.33, 2.49, 51.93], [0.71, 4.55, 50.33], [-2.46, 5.51, 50.33], [-0.4, 6.57, 49.63], [-0.35, 2.49, 49.63], [2.62, 4.54, 48.82], [-2.45, 3.59, 48.83], [-0.37, 5.66, 47.17], [0.56, 2.45, 47.18], [1.73, 4.53, 46.38], [-2.45, 4.48, 46.38], [-0.37, 7.55, 45.64], [-1.33, 2.46, 45.64], [0.73, 4.52, 44.14], [-2.44, 5.48, 44.14], [-0.39, 6.54, 43.4], [-0.33, 2.47, 43.4], [2.62, 4.52, 42.6], [-2.43, 3.59, 42.6], [-0.37, 5.66, 40.95], [0.56, 2.45, 40.95], [1.73, 4.53, 40.15], [-2.45, 4.48, 40.15], [-0.37, 7.55, 39.41], [-1.33, 2.46, 39.41], [0.73, 4.52, 37.91], [-2.44, 5.48, 37.91], [-0.39, 6.54, 37.17], [-0.33, 2.47, 37.17], [2.62, 4.52, 36.37], [-2.43, 3.59, 36.38], [-0.37, 5.66, 34.73], [0.55, 2.46, 34.73], [1.72, 4.53, 33.93], [-2.45, 4.49, 33.93], [-0.38, 7.56, 33.2], [-1.36, 2.46, 33.22], [0.69, 4.52, 31.7], [-2.43, 5.52, 31.7], [-0.37, 6.56, 30.96], [-0.36, 2.45, 31.01], [2.57, 4.47, 30.22], [-2.4, 3.64, 30.2]], "largest_force_eV_per_A": 0.033}, "notes_on_the_results": {"warnings": ["InGaAs₂'s bare levels, and so the dipole, are those of its partly filled plane, and may be far from a real surface's. So may the line-up, where the crystals hardly bond.", "Alone, the slab of InGaAs₂ has rearranged, moving an atom of Ga by 1.2 Å, much as in the joined cell. Its bare levels are that slab's, and the work is measured against it."]}, "run_times": ["structure search with the learned potential PET-MAD and D3 (80 atoms): 152 s on 16 vCPUs (AMD EPYC).", "r²SCAN+rVV10 potentials and edges of a bulk crystal in our DFT code, 2 runs (4 to 12 atoms): 6 to 9 s each on 16 vCPUs (AMD EPYC).", "HSE06 band edges of a bulk crystal in our DFT code, 2 runs (4 to 12 atoms): 7 to 22 s each on 16 vCPUs (AMD EPYC).", "r²SCAN+rVV10 relaxation of a slab in our DFT code, 5 runs (32 to 80 atoms): 58 to 379 s each on 16 vCPUs (AMD EPYC, Intel Xeon).", "r²SCAN+rVV10 single point of a slab in our DFT code, 5 runs (32 to 80 atoms): 25 to 123 s each on 16 vCPUs (AMD EPYC, Intel Xeon)."]}